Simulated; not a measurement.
{"property": "ideal shear strength", "host": "Ru", "host_structure": "hcp", "load": "shear on (1 1 -2 2) along [-1 -1 2 3]", "series": ["Ideal strengths of hcp Ru", "The ideal strength of hcp crystals in shear on (1 1 -2 2) along [-1 -1 2 3]"], "definition": "The crystal's (1 1 -2 2) planes, whose normal is z, are sheared evenly towards [-1 -1 2 3], which is x, with its atoms and the other five stresses relaxed. The ideal strength is the first peak of the true stress against the engineering strain, along a path that keeps the cell's periodicity and the symmetry that the load leaves. It is an upper bound for a crystal with no defects, and real ones usually fail far below it.", "method": "r²SCAN, PBEsol and RPBE each relaxed the crystal and followed its own path, in VASP 6.6.1 (a patched build), in a cell of 2 atoms with 13,122 k-points and Methfessel–Paxton smearing of 0.16 eV. All values are from plane waves to 600 eV and the PAW dataset Ru_sv_GW. Stresses were corrected for the basis's Pulay stress. An optimiser of ours relaxed whatever the load's symmetry leaves free, until what was left should change the stress by about 1% or 0.02 GPa, though a point, even the peak, can be some 6% high where the crystal is about to give way. The highest point was then nudged, within that symmetry, and relaxed again more tightly. A fall of under 2% or 0.12 GPa isn't counted as a peak. The peak is the highest calculated point, so its strain can be off by half a step, and its stress can be about 2% low. The runs had no spin, and at the highest stress a start from parallel moments found no lower state. r²SCAN's path was tested near its highest stress, and further back if it was unstable there. The test took the phonons by finite displacements (Phonopy), at the 16 wavevectors of a supercell of 32 atoms with 192 k-points, and long waves in every direction from the elastic constants under that stress. It misses instabilities at other wavevectors, and any that has healed by that strain. Wavevectors are in the conventional cell's reciprocal vectors. There is no spin–orbit coupling, zero-point motion or temperature.", "known_errors": "On the cases calculated so far, the main method missed its check against published measurements, most of them taken from abstracts or at second hand: a crystal's lowest limit in shear differed from the stress at an indenter's first pop-in by 38% (1.9 GPa) at the median of 22 crystals, and was the higher in 12, and the order was right in 83% of the pairs whose measurements differ by over 30%. In a sample of cases, a finer k-mesh with less smearing moved most peaks by under 1%, but several metals' by up to 7%. Where a curve pauses, the mesh can also decide whether that pause counts as the first peak, and so change the value severalfold. Single points in a second code, our DFT code, on the same structures gave most peak stresses within 2%, and all over 1 GPa within 6%. A metal's first slope is less certain than its peak. ", "peak_stress_GPa": {"r2SCAN": 24.8, "PBEsol": 25.6, "RPBE": 22.1}, "agreement": "The methods span 3.5 GPa, or 14% of their mean size.", "strain_at_the_peak_percent": {"r2SCAN": 15.1, "PBEsol": 15.2, "RPBE": 15.1}, "how_the_path_ends": {"r2SCAN, PBEsol and RPBE": "The stress passes through a smooth peak."}, "earlier_instability": "In r²SCAN the path becomes unstable at about 7.6% strain and 16.2 GPa, which is 65% of its highest stress, by a soft phonon at q = (0.5, -0.5, 0). Beyond that the crystal would leave this path. It may fail there, or turn into a less symmetric form that carries more, which wasn't followed.", "peak_stress_over_modulus_under_this_load_r2SCAN": 0.113, "unstrained_crystal": {"space_group": "P6_3/mmc (194)", "conventional_cell_to_which_the_indices_refer": {"r2SCAN": {"a_ang": 2.704, "c_ang": 4.26, "gamma": 120.0}, "PBEsol": {"a_ang": 2.692, "c_ang": 4.247, "gamma": 120.0}, "RPBE": {"a_ang": 2.735, "c_ang": 4.311, "gamma": 120.0}}, "modulus_under_this_load_from_the_elastic_constants_r2SCAN_GPa": 220, "the_same_from_a_parabola_through_the_path's_first_three_points_r2SCAN_GPa": 219, "structure_r2SCAN": {"cell_ang": [[-0.725, 2.342, 1.142], [-0.725, -2.342, 1.142], [3.597, 0.0, 2.283]], "atoms_ang": ["Ru 0.175 -0.781 1.712", "Ru 1.973 0.781 2.854"]}}, "path_r2SCAN": {"columns": ["strain_percent", "stress_GPa", "energy_meV_per_atom", "volume_change_percent", "strain_along_z_percent", "the_Ru–Ru_bond_that_stretches_most_ang"], "rows": ["0.0 | 0.0 | 0.0 | 0.0 | 0.0 | 2.641", "1.4 | 3.08 | 1.8 | 0.0 | 0.0 | 2.655", "3.5 | 7.72 | 11.4 | 0.0 | 0.1 | 2.679", "7.0 | 15.1 | 45.3 | 0.2 | 0.6 | 2.724", "10.5 | 21.3 | 99.7 | 0.5 | 1.4 | 2.779", "12.2 | 23.3 | 133.0 | 0.8 | 2.0 | 2.812", "14.0 | 24.6 | 168.8 | 1.0 | 2.6 | 2.847", "15.1 | 24.8 | 193.3 | 1.2 | 3.2 | 2.875", "16.3 | 24.7 | 218.7 | 1.4 | 3.8 | 2.904", "17.5 | 23.8 | 243.7 | 1.6 | 4.5 | 2.936"]}, "tests_of_stability_r2SCAN": {"columns": ["strain_percent", "lowest_phonon", "stiffness_of_the_softest_long_wave_GPa"], "rows": ["7.0 | 1.42 THz at q = (0.5, -0.5, 0) | 153.6", "10.5 | 3.17i THz at q = (0.5, -0.5, 0) | 101.1", "14.0 | 4.11i THz at q = (0.5, -0.5, 0) | 27.5"]}, "path_PBEsol_strain_percent_and_stress_GPa": "0.0 0.01; 1.4 3.2; 3.5 7.98; 7.0 15.6; 10.5 21.9; 12.2 24.0; 14.0 25.4; 15.2 25.6; 17.5 24.6", "path_RPBE_strain_percent_and_stress_GPa": "0.0 0.01; 1.4 2.78; 3.5 6.94; 7.0 13.6; 10.5 19.0; 12.2 20.8; 14.0 21.9; 15.1 22.1; 16.3 21.9; 17.5 21.1", "at_the_highest_stress_r2SCAN": {"space_group": "C2/c (15)", "stresses_xx_yy_zz_yz_xz_xy_GPa_tension_positive": [0.0, -0.01, 0.01, 0.0, 24.8, 0.0], "bonds_in_the_cell_with_their_lengths_unstrained_and_here_ang": ["2 Ru–Ru: 2.64 to 2.87", "2 Ru–Ru: 2.64 to 2.70", "4 Ru–Ru: 2.70 to 2.68", "2 Ru–Ru: 2.64 to 2.62", "2 Ru–Ru: 2.70 to 2.59"], "structure": {"cell_ang": [[-0.537, 2.346, 1.178], [-0.537, -2.346, 1.178], [3.868, 0.0, 2.355]], "atoms_ang": ["Ru 0.430 -0.736 1.767", "Ru 2.364 0.736 2.944"]}}, "run_times": ["r²SCAN relaxation of the crystal, in VASP (2 atoms): 491 s on 16 vCPUs (AMD EPYC).", "r²SCAN relaxations along the path, in VASP, 5 runs (2 atoms): 1,309 to 1,667 s each on 16 vCPUs (AMD EPYC, Intel Xeon).", "r²SCAN single point at the peak, and a trial of moments, in VASP (2 atoms): 1,303 s on 16 vCPUs (Intel Xeon).", "r²SCAN phonons and stiffness of the unstrained crystal, in VASP (36 atoms): 9,406 s on 32 vCPUs (AMD EPYC).", "r²SCAN phonons and stiffness of the strained crystal, in VASP, 3 runs (32 atoms): 13,169 to 19,516 s each on 32 vCPUs (AMD EPYC, Intel Xeon).", "PBEsol relaxation of the crystal, in VASP (2 atoms): 73 s on 16 vCPUs (AMD EPYC).", "PBEsol relaxations along the path, in VASP, 2 runs (2 atoms): 1,256 to 1,329 s each on 16 vCPUs (AMD EPYC).", "RPBE relaxation of the crystal, in VASP (2 atoms): 80 s on 16 vCPUs (AMD EPYC).", "RPBE relaxations along the path, in VASP, 2 runs (2 atoms): 984 to 1,363 s each on 16 vCPUs (AMD EPYC)."]}